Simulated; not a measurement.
{"material": "P4₂/mnm MgTa₂O₆(100) on P4/nmm LaSF(001)", "family": "junctions of semiconductors and insulators", "design": {"substrate": "LaSF", "film": "MgTa2O6", "fit": 1}, "method": "One abrupt interface between two stoichiometric slabs in vacuum, at 0 K, with the film strained to the substrate. Each crystal was relaxed beforehand in r²SCAN+rVV10 in VASP. The learned potential PET-MAD ranked its faces and endings, and with D3 chose the arrangement, and but for a ferromagnet set the film's thinning and inner displacements and each slab's far face, which DFT holds as they are. r²SCAN+rVV10 in our DFT code (PAW, 480 eV, dipole correction) relaxed up to 6 Å on each side of the interface, and the same atoms of each slab alone, for up to three pairs of endings. The values are those of the pair with the highest work of separation less what its two cuts cost in the potential. Band edges are those of the unstrained bulk crystals in HSE06, plus any spin–orbit shift from r²SCAN in VASP, lined up by the atoms' potentials in each slab's middle, and followed to the interface along any field there.", "check_against_measurements": {"summary": "The valence offsets were compared with published measurements on 103 pairs, whatever face was measured, and the conduction offsets on 40, many of them derived from measured gaps. They were 0.91 and 0.93 eV off (root mean square). Half of the valence offsets were within 0.38 eV, but 19 missed by over 1 eV, and the worst by 3.9 eV. Sorted afterwards, those with a face that is said to be made neutral by a partly filled plane, or with a warning of a field, did no better than predicting no change, and those with a gap of over 6 eV were about 1.2 eV off. The work and the dipole are unchecked. About a fifth of the library was added after this comparison: most of its magnets, ordered alloys and semimetals, every crystal of over 24 atoms, and those with Pr, Nd or a noble gas.", "properties": {"valence offset": {"bar": "missed, with a mean error in a change of 0.92 eV, against a bar of 0.35 and 1.76 for predicting no change", "least_change_taken_as_resolved": "0.95 eV"}, "conduction offset": {"bar": "missed, with a mean error in a change of 0.70 eV, against a bar of 0.35 and 1.42 for predicting no change", "least_change_taken_as_resolved": "0.95 eV"}}}, "warnings": ["Nothing tests whether the two crystals would react, or whether this interface could be grown. Other faces, endings or oxygen contents can give very different values."], "caution": "Some of these results are doubtful; see the notes after them.", "substrate": {"formula": "LaSF", "space_group": "P4/nmm", "lattice_lengths_A": [4.039, 4.039, 6.932], "face": "(001)", "cells_in_the_ending": 1, "outer_planes_before_relaxing": "S, La at 0.8 Å, F₂ at 2.4 Å", "hse06_gap_eV": 2.35, "spin_orbit_coupling_included": true, "bare_ionisation_energy_eV": 7.01, "bare_electron_affinity_eV": 4.66}, "film": {"formula": "MgTa2O6", "space_group": "P4_2/mnm", "lattice_lengths_A": [4.706, 4.706, 9.176], "face": "(100)", "cells_in_the_ending": 1, "outer_planes_before_relaxing": "O₃, MgTa₂ at 1.0 Å, O₃ at 1.9 Å, O₃ at 2.4 Å", "hse06_gap_eV": 4.44, "spin_orbit_coupling_included": true, "bare_ionisation_energy_eV": 8.99, "bare_electron_affinity_eV": 4.54}, "fit": "2 cells of MgTa₂O₆(100) on 5 of LaSF(001), with [010] along [120], in 81.6 Å² and 234 atoms; the film is strained by −1.6% and −4.0% in the plane and +3.4% along its normal", "values": {"valence_offset_eV": -1.28, "conduction_offset_eV": 0.81, "work_of_separation_J_per_m2": 0.85, "shortest_distance_across_A": 2.24, "interface_dipole_eV": 0.7, "alignment": "straddling (type I), with the lower conduction edge in LaSF and the higher valence edge in LaSF"}, "standard_errors": {}, "definitions": {"valence_offset_eV": "The film's valence edge less the substrate's.", "conduction_offset_eV": "The film's conduction edge less the substrate's.", "work_of_separation_J_per_m2": "The energy to part the interface into two relaxed slabs, with the film still strained.", "shortest_distance_across_A": "The shortest distance between an atom of the substrate and one of the film.", "interface_dipole_eV": "How far joining raises the film's levels against the substrate's, from where a common vacuum level puts them."}, "search": ["the learned potential PET-MAD, with D3's dispersion, relaxed 32 placings, and has a work of separation of 0.90 J/m² for this one", "LaSF ends, before relaxing and in one cell of its face, in S, La at 0.8 Å, F₂ at 2.4 Å", "MgTa₂O₆ ends, before relaxing and in one cell of its face, in O₃, MgTa₂ at 1.0 Å, O₃ at 1.9 Å, O₃ at 2.4 Å"], "other_endings": [], "bonding": "shortest distance across 2.24 Å (O–La, the film's atom first); contacts within 1.17 times their covalent radii and 0.7 Å of both atoms' shortest: O–La 6.1 per nm² at 2.24–2.53 Å, Mg–S 1.2 per nm² at 2.55 Å, Ta–S 3.7 per nm² at 2.61–2.68 Å", "structure": {"cell_A": [[4.039, 8.077, 0.0], [-8.077, 4.039, 0.0], [0.0, 0.0, 53.76]], "symbols": "S La F F La S S La F F La S S La F F La S S La F F La S S La F F La S S La F F La S S La F F La S S La F F La S S La F F La S S La F F La S S La F F La S S La F F La S S La F F La S S La F F La S S La F F La S O O O Mg Ta Ta O O O O O O Mg Ta Ta O O O O O O Mg Ta Ta O O O O O O Mg Ta Ta O O O O O O Mg Ta Ta O O O O O O Mg Ta Ta O O O O O O Mg Ta Ta O O O O O O Mg Ta Ta O O O O O O Mg Ta Ta O O O O O O Mg Ta Ta O O O O O O Mg Ta Ta O O O O O O Mg Ta Ta O O O O O O Mg Ta Ta O O O O O O Mg Ta Ta O O O O O O Mg Ta Ta O O O O O O Mg Ta Ta O O O", "substrate_atoms": 90, "positions_from_the_learned_potential_A": [[-2.02, 4.04, 7.18], [-4.03, 6.05, 8.07], [-4.03, 4.03, 9.69], [-2.02, 6.05, 9.69], [-2.02, 4.04, 11.29], [-4.04, 6.06, 12.12], [-2.02, 4.04, 14.22], [-4.04, 6.06, 15.04], [-4.04, 4.04, 16.63], [-2.02, 6.06, 16.63], [-2.02, 4.04, 18.23], [-4.04, 6.06, 19.05], [-2.02, 4.04, 21.15], [-4.05, 6.04, 21.99], [-4.05, 3.93, 23.55], [-2.02, 6.08, 23.59], [-2.02, 4.05, 25.12], [-4.18, 5.8, 25.94], [-2.02, 8.08, 7.18], [-4.03, 10.09, 8.07], [-4.03, 8.07, 9.69], [-2.02, 10.09, 9.69], [-2.02, 8.08, 11.29], [-4.04, 10.1, 12.12], [-2.02, 8.08, 14.22], [-4.04, 10.1, 15.04], [-4.04, 8.08, 16.63], [-2.02, 10.1, 16.63], [-2.02, 8.08, 18.23], [-4.04, 10.1, 19.05], [-2.02, 8.08, 21.15], [-4.05, 10.09, 22.01], [-4.03, 8.03, 23.61], [-2.01, 10.06, 23.61], [-2.03, 8.04, 25.21], [-4.1, 10.12, 26.04], [-6.06, 4.04, 7.18], [0.0, 2.01, 8.07], [-4.03, 12.11, 9.69], [-6.06, 6.05, 9.69], [-6.06, 4.04, 11.29], [-0.0, 2.02, 12.12], [-6.06, 4.04, 14.22], [-0.0, 2.02, 15.04], [0.0, 0.0, 16.63], [-6.06, 6.06, 16.63], [-6.06, 4.04, 18.23], [-0.0, 2.02, 19.05], [-6.06, 4.04, 21.15], [0.01, 2.03, 21.99], [-0.03, 0.03, 23.57], [-6.06, 6.05, 23.52], [-6.14, 3.97, 25.18], [0.16, 2.12, 26.01], [-6.06, 8.08, 7.18], [0.0, 6.05, 8.07], [0.01, 4.03, 9.69], [2.02, 6.05, 9.69], [-6.06, 8.08, 11.29], [0.0, 6.06, 12.12], [2.02, 4.04, 14.22], [0.0, 6.06, 15.04], [-0.0, 4.04, 16.63], [2.02, 6.06, 16.63], [2.02, 4.04, 18.23], [0.0, 6.06, 19.05], [2.02, 4.04, 21.15], [0.03, 6.07, 22.01], [0.03, 4.07, 23.59], [2.04, 6.07, 23.55], [-5.96, 8.06, 25.26], [0.14, 6.24, 25.91], [2.02, 8.08, 7.18], [0.0, 10.09, 8.07], [0.01, 8.07, 9.69], [-2.02, 2.02, 9.69], [2.02, 8.08, 11.29], [0.0, 10.1, 12.12], [2.02, 8.08, 14.22], [0.0, 10.1, 15.04], [-0.0, 8.08, 16.63], [-2.02, 2.02, 16.63], [2.02, 8.08, 18.23], [0.0, 10.1, 19.05], [2.02, 8.08, 21.15], [-0.01, 10.08, 21.97], [0.01, 8.17, 23.6], [-2.02, 2.01, 23.64], [2.08, 8.18, 25.29], [-0.07, 10.05, 26.37], [0.92, 2.58, 46.58], [-1.99, 4.05, 46.58], [-4.69, 5.09, 46.46], [-0.28, 3.82, 45.61], [-3.02, 5.05, 45.49], [-5.73, 6.4, 45.49], [-3.81, 6.85, 44.91], [-1.22, 5.51, 44.66], [1.64, 4.09, 44.67], [-6.26, 5.41, 43.98], [-3.5, 4.03, 43.98], [-0.85, 2.68, 43.94], [-3.34, 7.79, 43.14], [2.05, 5.13, 43.11], [-0.63, 6.47, 43.11], [0.29, 4.96, 42.26], [-2.36, 6.26, 42.2], [-5.16, 7.66, 42.21], [0.68, 2.23, 41.6], [-2.13, 3.63, 41.6], [-4.75, 4.97, 41.54], [-0.29, 3.79, 40.68], [-2.98, 5.13, 40.68], [-5.69, 6.49, 40.69], [-3.93, 6.63, 39.8], [-1.27, 5.35, 39.74], [1.53, 3.94, 39.74], [-6.32, 5.34, 39.19], [-3.52, 3.94, 39.19], [-0.9, 2.59, 39.13], [-3.32, 7.83, 38.25], [2.07, 5.13, 38.25], [-0.65, 6.49, 38.25], [0.31, 4.99, 37.37], [-2.35, 6.27, 37.31], [-5.15, 7.68, 37.31], [0.68, 2.23, 36.76], [-2.12, 3.64, 36.76], [-4.74, 4.99, 36.7], [-0.29, 3.79, 35.82], [-2.98, 5.13, 35.81], [-5.69, 6.49, 35.82], [-3.93, 6.63, 34.94], [-1.27, 5.35, 34.88], [1.53, 3.94, 34.87], [-6.32, 5.34, 34.33], [-3.52, 3.94, 34.32], [-0.9, 2.59, 34.27], [-3.32, 7.83, 33.38], [2.07, 5.13, 33.39], [-0.65, 6.49, 33.38], [0.28, 4.94, 32.55], [-2.36, 6.24, 32.39], [-5.11, 7.64, 32.5], [0.66, 2.22, 31.87], [-2.12, 3.6, 31.81], [-4.75, 4.95, 31.82], [-0.31, 3.76, 30.92], [-2.96, 5.07, 30.92], [-5.69, 6.45, 31.08], [-3.98, 6.53, 29.94], [-1.33, 5.35, 29.91], [1.59, 4.12, 30.36], [-6.38, 5.73, 29.41], [-3.6, 3.93, 29.4], [-0.82, 2.56, 29.29], [-3.3, 7.95, 28.64], [2.02, 5.03, 28.81], [-0.66, 6.37, 28.38], [0.31, 4.68, 28.08], [-2.09, 7.14, 27.35], [-5.22, 7.91, 27.63], [2.94, 6.62, 46.58], [0.03, 8.09, 46.58], [-2.67, 9.13, 46.46], [1.74, 7.86, 45.61], [-1.0, 9.08, 45.49], [-3.71, 10.44, 45.49], [-1.79, 10.89, 44.91], [0.8, 9.55, 44.66], [3.66, 8.13, 44.67], [-4.24, 9.45, 43.98], [-1.48, 8.07, 43.98], [1.17, 6.72, 43.94], [-5.36, 3.75, 43.14], [0.03, 1.1, 43.11], [-2.65, 2.44, 43.11], [-1.73, 0.93, 42.26], [-4.37, 2.23, 42.2], [-7.18, 3.63, 42.21], [2.7, 6.27, 41.6], [-0.11, 7.67, 41.6], [-2.73, 9.01, 41.54], [1.73, 7.83, 40.68], [-0.96, 9.17, 40.68], [-3.67, 10.53, 40.69], [-1.91, 10.67, 39.8], [0.75, 9.38, 39.74], [3.55, 7.97, 39.74], [-4.3, 9.38, 39.19], [-1.5, 7.98, 39.19], [1.12, 6.63, 39.13], [-5.34, 3.79, 38.25], [0.05, 1.09, 38.25], [-2.66, 2.45, 38.25], [-1.71, 0.95, 37.37], [-4.37, 2.23, 37.31], [-7.17, 3.64, 37.31], [2.7, 6.27, 36.76], [-0.1, 7.68, 36.76], [-2.72, 9.02, 36.7], [1.73, 7.83, 35.82], [-0.96, 9.17, 35.81], [-3.67, 10.53, 35.82], [-1.91, 10.67, 34.94], [0.75, 9.38, 34.88], [3.55, 7.97, 34.87], [-4.3, 9.38, 34.33], [-1.5, 7.98, 34.32], [1.12, 6.63, 34.27], [-5.34, 3.79, 33.38], [0.05, 1.09, 33.39], [-2.66, 2.45, 33.38], [-1.7, 0.95, 32.49], [-4.35, 2.22, 32.47], [-7.16, 3.65, 32.46], [2.69, 6.27, 31.86], [-0.05, 7.65, 31.89], [-2.72, 8.97, 31.83], [1.77, 7.86, 30.88], [-0.87, 9.18, 30.88], [-3.58, 10.48, 31.02], [-1.86, 10.68, 30.16], [0.79, 9.45, 29.98], [3.65, 7.97, 29.93], [-4.23, 9.46, 29.46], [-1.39, 7.92, 29.52], [1.13, 6.83, 29.07], [-4.86, 5.02, 28.27], [0.14, 0.94, 28.44], [-2.53, 2.53, 28.43], [2.35, 8.9, 27.67], [-2.09, 3.95, 27.32], [-6.53, 4.09, 27.55]], "relaxed_positions_A": [[-2.02, 4.04, 7.18], [-4.03, 6.05, 8.07], [-4.03, 4.03, 9.69], [-2.02, 6.05, 9.69], [-2.02, 4.04, 11.29], [-4.04, 6.06, 12.12], [-2.02, 4.04, 14.22], [-4.04, 6.06, 15.04], [-4.04, 4.04, 16.63], [-2.02, 6.06, 16.63], [-2.02, 4.04, 18.23], [-4.04, 6.06, 19.05], [-2.02, 4.04, 21.15], [-4.05, 6.04, 21.97], [-4.05, 3.93, 23.55], [-2.02, 6.08, 23.59], [-2.03, 4.04, 25.09], [-4.18, 5.82, 25.94], [-2.02, 8.08, 7.18], [-4.03, 10.09, 8.07], [-4.03, 8.07, 9.69], [-2.02, 10.09, 9.69], [-2.02, 8.08, 11.29], [-4.04, 10.1, 12.12], [-2.02, 8.08, 14.22], [-4.04, 10.1, 15.04], [-4.04, 8.08, 16.63], [-2.02, 10.1, 16.63], [-2.02, 8.08, 18.23], [-4.04, 10.1, 19.05], [-2.02, 8.08, 21.15], [-4.05, 10.09, 21.99], [-4.02, 8.03, 23.6], [-2.02, 10.06, 23.61], [-2.02, 8.03, 25.18], [-4.12, 10.12, 26.07], [-6.06, 4.04, 7.18], [0.0, 2.01, 8.07], [-4.03, 12.11, 9.69], [-6.06, 6.05, 9.69], [-6.06, 4.04, 11.29], [0.0, 2.02, 12.12], [-6.06, 4.04, 14.22], [0.0, 2.02, 15.04], [0.0, 0.0, 16.63], [-6.06, 6.06, 16.63], [-6.06, 4.04, 18.23], [0.0, 2.02, 19.05], [-6.06, 4.04, 21.15], [0.01, 2.03, 21.97], [-0.03, 0.03, 23.57], [-6.06, 6.05, 23.51], [-6.14, 3.98, 25.15], [0.15, 2.12, 26.0], [-6.06, 8.08, 7.18], [0.0, 6.05, 8.07], [0.01, 4.03, 9.69], [2.02, 6.05, 9.69], [-6.06, 8.08, 11.29], [0.0, 6.06, 12.12], [2.02, 4.04, 14.22], [0.0, 6.06, 15.04], [0.0, 4.04, 16.63], [2.02, 6.06, 16.63], [2.02, 4.04, 18.23], [0.0, 6.06, 19.05], [2.02, 4.04, 21.15], [0.03, 6.07, 22.0], [0.03, 4.06, 23.58], [2.04, 6.07, 23.55], [-5.95, 8.05, 25.2], [0.14, 6.22, 25.9], [2.02, 8.08, 7.18], [0.0, 10.09, 8.07], [0.01, 8.07, 9.69], [-2.02, 2.02, 9.69], [2.02, 8.08, 11.29], [0.0, 10.1, 12.12], [2.02, 8.08, 14.22], [0.0, 10.1, 15.04], [0.0, 8.08, 16.63], [-2.02, 2.02, 16.63], [2.02, 8.08, 18.23], [0.0, 10.1, 19.05], [2.02, 8.08, 21.15], [-0.01, 10.08, 21.95], [0.01, 8.17, 23.6], [-2.02, 2.01, 23.63], [2.07, 8.17, 25.25], [-0.06, 10.05, 26.35], [0.92, 2.59, 46.57], [-1.99, 4.06, 46.57], [-4.69, 5.11, 46.44], [-0.28, 3.84, 45.6], [-3.03, 5.06, 45.48], [-5.73, 6.41, 45.48], [-3.81, 6.86, 44.89], [-1.22, 5.53, 44.65], [1.63, 4.1, 44.66], [-6.26, 5.43, 43.97], [-3.5, 4.05, 43.97], [-0.86, 2.69, 43.93], [-3.35, 7.81, 43.13], [2.05, 5.15, 43.1], [-0.64, 6.49, 43.1], [0.29, 4.98, 42.25], [-2.36, 6.28, 42.19], [-5.16, 7.68, 42.2], [0.68, 2.24, 41.59], [-2.13, 3.65, 41.59], [-4.75, 4.98, 41.53], [-0.3, 3.81, 40.67], [-2.98, 5.14, 40.67], [-5.69, 6.5, 40.67], [-3.93, 6.64, 39.79], [-1.27, 5.36, 39.73], [1.53, 3.95, 39.73], [-6.32, 5.36, 39.18], [-3.52, 3.96, 39.18], [-0.9, 2.61, 39.12], [-3.33, 7.84, 38.24], [2.07, 5.15, 38.24], [-0.65, 6.5, 38.24], [0.31, 5.0, 37.35], [-2.35, 6.28, 37.3], [-5.15, 7.7, 37.3], [0.68, 2.25, 36.75], [-2.12, 3.65, 36.75], [-4.74, 5.0, 36.69], [-0.3, 3.81, 35.81], [-2.98, 5.14, 35.8], [-5.69, 6.5, 35.81], [-3.93, 6.64, 34.93], [-1.27, 5.36, 34.86], [1.53, 3.95, 34.86], [-6.32, 5.36, 34.32], [-3.52, 3.96, 34.31], [-0.9, 2.61, 34.26], [-3.33, 7.84, 33.37], [2.07, 5.15, 33.38], [-0.65, 6.5, 33.37], [0.28, 4.95, 32.54], [-2.36, 6.24, 32.4], [-5.12, 7.65, 32.5], [0.65, 2.23, 31.86], [-2.11, 3.61, 31.81], [-4.76, 4.97, 31.81], [-0.31, 3.77, 30.89], [-2.97, 5.08, 30.91], [-5.69, 6.47, 31.06], [-3.97, 6.55, 29.94], [-1.34, 5.37, 29.92], [1.61, 4.14, 30.33], [-6.39, 5.74, 29.4], [-3.6, 3.94, 29.4], [-0.83, 2.56, 29.28], [-3.31, 7.96, 28.62], [2.01, 5.05, 28.77], [-0.66, 6.38, 28.38], [0.29, 4.69, 28.1], [-2.07, 7.17, 27.33], [-5.25, 7.9, 27.61], [2.94, 6.63, 46.57], [0.03, 8.1, 46.57], [-2.68, 9.15, 46.44], [1.74, 7.87, 45.6], [-1.01, 9.1, 45.48], [-3.71, 10.45, 45.48], [-1.79, 10.9, 44.89], [0.8, 9.57, 44.65], [3.65, 8.14, 44.66], [-4.24, 9.47, 43.97], [-1.48, 8.09, 43.97], [1.16, 6.73, 43.93], [-5.36, 3.77, 43.13], [0.03, 1.11, 43.1], [-2.65, 2.45, 43.1], [-1.73, 0.94, 42.25], [-4.38, 2.24, 42.19], [-7.18, 3.64, 42.2], [2.69, 6.28, 41.59], [-0.11, 7.69, 41.59], [-2.73, 9.02, 41.53], [1.72, 7.84, 40.67], [-0.96, 9.18, 40.67], [-3.67, 10.54, 40.67], [-1.91, 10.68, 39.79], [0.75, 9.4, 39.73], [3.55, 7.99, 39.73], [-4.3, 9.4, 39.18], [-1.5, 7.99, 39.18], [1.12, 6.65, 39.12], [-5.35, 3.8, 38.24], [0.05, 1.11, 38.24], [-2.67, 2.46, 38.24], [-1.71, 0.96, 37.35], [-4.37, 2.25, 37.3], [-7.17, 3.66, 37.3], [2.7, 6.29, 36.75], [-0.1, 7.69, 36.75], [-2.72, 9.04, 36.69], [1.72, 7.84, 35.81], [-0.96, 9.18, 35.8], [-3.67, 10.54, 35.81], [-1.91, 10.68, 34.93], [0.75, 9.4, 34.86], [3.55, 7.99, 34.86], [-4.3, 9.4, 34.32], [-1.5, 7.99, 34.31], [1.12, 6.65, 34.26], [-5.35, 3.8, 33.37], [0.05, 1.11, 33.38], [-2.67, 2.46, 33.37], [-1.71, 0.96, 32.49], [-4.36, 2.23, 32.47], [-7.17, 3.65, 32.47], [2.69, 6.28, 31.86], [-0.06, 7.67, 31.89], [-2.72, 8.98, 31.82], [1.77, 7.87, 30.86], [-0.88, 9.19, 30.87], [-3.58, 10.49, 31.0], [-1.86, 10.7, 30.16], [0.78, 9.48, 29.97], [3.65, 7.98, 29.93], [-4.23, 9.46, 29.47], [-1.41, 7.93, 29.52], [1.11, 6.85, 29.06], [-4.87, 5.03, 28.26], [0.14, 0.94, 28.42], [-2.53, 2.52, 28.4], [2.35, 8.89, 27.66], [-2.09, 3.97, 27.33], [-6.52, 4.1, 27.55]], "largest_force_eV_per_A": 0.051}, "notes_on_the_results": {"known_limit": "The crystals have begun to react or mix, which the values include, where atoms have lost at least half of their shortest bonds to their own crystal and are bonded to the other: 1 O of MgTa₂O₆ (from Mg to La).", "warnings": ["The interface has rearranged, moving an atom of O in MgTa₂O₆ by 2.9 Å. The work includes that, and another search could end elsewhere."]}, "run_times": ["structure search with the learned potential PET-MAD and D3 (234 atoms): 751 s on 16 vCPUs (AMD EPYC).", "r²SCAN+rVV10 potentials and edges of a bulk crystal in our DFT code, 2 runs (6 to 18 atoms): 7 to 9 s each on 16 vCPUs (AMD EPYC, Intel Xeon).", "HSE06 band edges of a bulk crystal in our DFT code, 2 runs (6 to 18 atoms): 15 to 19 s each on 16 vCPUs (Intel Xeon).", "r²SCAN+rVV10 relaxation of a slab in our DFT code, 3 runs (90 to 234 atoms): 77 to 527 s each on 16 vCPUs (AMD EPYC, Intel Xeon).", "r²SCAN+rVV10 single point of a slab in our DFT code (234 atoms): 263 s on 60 vCPUs (Intel Xeon).", "r²SCAN+rVV10 single point of a slab in our DFT code, 2 runs (90 to 144 atoms): 93 to 135 s each on 16 vCPUs (AMD EPYC, Intel Xeon)."]}